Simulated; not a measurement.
{"formula": "LiTaTe3O12", "space_group": "P1", "property": "orbital make-up of the electronic states", "method": {"name": "r²SCAN, with Löwdin's projections of the states", "program": "our DFT code", "known_error": "In our tests on 61 crystals, our DFT code and VASP agreed within 0.05 eV on a centre and 1 point on a share nine times in ten, but another choice of orbitals often changes a share by 10 to 60% of itself, and typically moves a centre by 0.1 eV, or by 0.3 for an early metal's d and 0.7 for a metal's p."}, "notes": ["Our DFT code projects the states on free atoms' orbitals, made orthogonal by Löwdin's method, and our own script averages over energy, so counts and shares are approximate.", "A shell's centre is the mean energy of the middle 80% of its filled states, over all its element's atoms, and its marks are the means around their 10% and 90% points. Its count includes its share of the bonds, so a formally empty shell has one too.", "What a shell has below the lowest energy that is counted, as in the 2s bands of N, O and F, is left out, so its count can be short.", "Energies are from the valence-band top, and states are counted down to −12 eV, or −17 for Te 5s. A shell may have gaps between its marks, so its centre is a mean and needn't be a level. Weight in a distant band can pull a mark far out, and the centre too.", "The shares of the highest filled and the lowest empty state are means over any states that are degenerate with them. Those within 0.3 eV can differ, since a flatter band nearby can outweigh that state.", "The rest of the states lies in shells that aren't named, such as most elements' outer s, or in no orbital, as between the atoms. Most metals' empty p shells aren't projected on, so their neighbours' counts and shares take in part of that weight.", "These states are calculated without spin–orbit coupling, which would split Ta 5d and Te 5p.", "The remaining notes are on the crystal's structure and ground state.", "The gap in r²SCAN is typically 20 to 30% too narrow, by our tests."], "structure": {"cell": {"a": 5.051, "b": 5.303, "c": 7.332, "alpha": 86.44, "beta": 89.95, "gamma": 89.89}, "sites": [["Li", "1a", -0.0025, -0.0097, -0.0036], ["Ta", "1a", 0.9919, 0.5665, 0.7783], ["Te", "1a", 0.4915, 0.0717, 0.7822], ["Te", "1a", 0.4993, 0.0709, 0.2888], ["Te", "1a", 0.997, 0.5663, 0.2872], ["O", "1a", 0.1139, 0.5709, 0.5292], ["O", "1a", 0.1877, 0.8827, 0.2214], ["O", "1a", 0.1869, 0.2535, 0.8505], ["O", "1a", 0.2972, 0.777, 0.8448], ["O", "1a", 0.3071, 0.3762, 0.2209], ["O", "1a", 0.3675, 0.0703, 0.5332], ["O", "1a", 0.6258, 0.0741, 0.039], ["O", "1a", 0.6761, 0.3773, 0.7334], ["O", "1a", 0.6878, 0.7625, 0.353], ["O", "1a", 0.802, 0.8894, 0.7409], ["O", "1a", 0.8095, 0.2574, 0.3506], ["O", "1a", 0.8898, 0.5846, 0.043]], "relaxed_in": "r²SCAN", "starting_structure": "a guess, made by putting other elements into another crystal's structure, and relaxing or resizing it with learned potentials"}, "values": {"filled_shells": {"Ta 5d": {"electrons_per_atom": 2.3, "centre_eV": -3.69, "lower_mark_eV": -6.8, "upper_mark_eV": -1.4}, "Te 5s": {"electrons_per_atom": 0.7, "centre_eV": -9.82, "lower_mark_eV": -11.5, "upper_mark_eV": -5.8}, "Te 5p": {"electrons_per_atom": 1.2, "centre_eV": -5.76, "lower_mark_eV": -8.3, "upper_mark_eV": -2.8}, "O 2p": {"electrons_per_atom": 5.0, "centre_eV": -2.26, "lower_mark_eV": -6.3, "upper_mark_eV": -0.4}}, "shares_within_0.3_eV_of_the_valence_band_top_percent": {"O 2p": 98, "the rest": 1}, "shares_within_0.3_eV_of_the_conduction_band_bottom_percent": {"O 2p": 50, "Te 5s": 32, "Ta 5d": 2, "Te 5p": 1, "the rest": 14}, "shares_of_the_highest_filled_state_percent": {"O 2p": 99, "the rest": 1}, "shares_of_the_lowest_empty_state_percent": {"O 2p": 50, "Te 5s": 32, "Ta 5d": 2, "the rest": 17}}, "ground_state": {"method": "r²SCAN", "program": "our DFT code", "energy_above_hull_meV_per_atom": 4, "magnetic_order": "none"}, "run_times": {"this_property": ["Our DFT code, r²SCAN single point with density of states (17 atoms, 100 k-points, 968-point k-mesh for the density of states): 1.9 min on 16 vCPUs (Intel Xeon)."]}}